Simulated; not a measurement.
{"reaction": "MoH2Cp2 + O → MoHCp2 + OH", "what": "Abstraction in the gas: O takes H from Mo.", "abbreviations": {"Cp": "cyclopentadienyl, C5H5"}, "about": "One reaction of two uncharged molecules in the gas. The first is a precursor for atomic layer or chemical vapour deposition, a fragment of one or the product of its earlier exchanges, and the other a co-reactant, etchant, by-product or radical that it may meet. Such reactions run where doses overlap, and are only analogues of those on a surface. The reaction was listed by rule, so the same pair may react faster in another way, and its molecules may never have been made. Each is taken as a monomer, though some, such as BH3 and many of Al's, dimerise. Formulas show which atoms are joined, and no multiple bonds.", "method": {"program": "PySCF 2.15.1, in Gaussian basis sets with density fitting. Elements beyond Kr have scalar-relativistic core potentials, and lighter ones no relativity.", "search": "The learned potential OrbMol-v2 searched each molecule's shapes, conformers and spins. It sought the path from random guesses with the bonds half made, and by drawing the free molecules together, and followed each saddle down on both sides. Isomers of one complex are taken to interconvert freely.", "structures": "The lowest few forms of each molecule and the lowest path's saddles were relaxed in ωB97X-D3(BJ), in def2-TZVP with def2-SVP on C and H. So were that path's intermediates, and the reactants' complex and the deepest one where the potential binds them by over 34 kJ/mol, in one whole spin. That functional also gave the harmonic vibrations (by finite differences), the dipoles, the Mayer bond orders and the Hirshfeld charges, whose free atoms are spherical, spin-restricted Hartree–Fock ones.", "energies": "Single points on those structures in def2-TZVPD, with no counterpoise correction. ωB97M-V is the main method, and each molecule has the spin that is lowest in it. Open shells are unrestricted, and so is a singlet saddle, pair's complex or molecule with a partly filled d shell, where ωB97X-D3(BJ) finds that lower. Those states were tested for stability only in that functional, from which the others start. The d⁰ molecules of Cr, Ru and Os were tested too, unless a doubt says otherwise, but are taken as open shells only where all four functionals prefer that by 8 kJ/mol or more, since exact exchange favours it. Other singlet molecules are restricted and untested. r²SCAN has no exact exchange, and usually puts barriers too low. Spin–orbit coupling is left out, but for the levels of free O, OH and halogen atoms, which are from separate first-order PBE0 runs in our DFT code.", "thermal_terms": "Ideal gases at 1 bar, of rigid rotors with unscaled harmonic vibrations, each in one conformer. The entropy of modes under about 100 cm⁻¹ is damped by Grimme's formula. All the methods share these terms.", "rates": "Transition-state theory from the free reactants over each saddle, with Eckart's tunnelling. That is in series with their meeting, as hard spheres 5 Å across, and with the products' parting, by detailed balance with such a meeting (or for a single product, with its falling apart at kT/h). They're forward rates, in the limit of high pressure, with any complex in a steady state. An error of 10 kJ/mol changes one eightfold at 300 °C. The shared entropies' error can be tenfold too, and isn't in the spread."}, "known_errors": ["Against measurements on small molecules, ωB97M-V missed three of our five marks. Its reaction enthalpies are off by 7 kJ/mol on average (8%) in 27 cases with no transition metal, which passed, and by 20 (24%) in 14 with one, which missed. Its 16 rates of abstraction are off threefold on average, which passed. Its 12 other rates are off twentyfold, and their changes between like cases by 106%, which missed. The worst are its only two of transition metals: Ti(NMe2)4 with NH3 is ten million times too slow, for no known reason, and Fe(CO)4 with H2, which changes spin, 20,000 times too fast. Its 20 activation energies are off by 7 kJ/mol (42%), which missed. In that order CCSD(T), which lacks that Ti case, is off by 6%, 16%, elevenfold, eightfold and 21%. Four more cases have no calculated rate. Nearly all the rates are of silanes and germanes, and none is of Mo, W, Ru, Rh or Ir, nor of an exchange between centres, a silylation, an addition to an oxo or a transfer of O.", "In 47 random cases with a rate, most of them small, a separate search from other random starts gave one over ten times higher in 1 (2%), by 300,000 times, and over ten times lower in 2.", "DFT refines only the potential's lowest saddle for a stage, unless that fails. "], "molecules": {"MoH2Cp2": {"spin": "singlet", "reacting_bonds": ["Mo–H 1.67 Å, order 0.84"], "charges_e": ["Mo +0.35"], "dipole_D": 1.38, "symmetry_number": 2}, "O": {"spin": "triplet", "dipole_D": 0.0, "symmetry_number": 1}, "MoHCp2": {"spin": "doublet", "charges_e": ["Mo +0.36"], "dipole_D": 0.87, "symmetry_number": 2}, "OH": {"spin": "doublet", "reacting_bonds": ["O–H 0.98 Å, order 0.99"], "charges_e": ["O -0.17"], "dipole_D": 1.75, "symmetry_number": 1}}, "reaction_enthalpy_at_298_K_kJ_mol": {"ωB97M-V": -153.1, "PW6B95-D3(BJ)": -147.2, "PBE0-D3(BJ)": -151.4, "r²SCAN-D4": -154.4, "range": "7.2 kJ/mol, 5% of their mean size", "signs": "agree"}, "of_which_zero_point_kJ_mol": -3.4, "reaction_entropy_at_298_K_J_mol_K": 33.1, "ωB97M-V_reaction_free_energy_at_1_bar_kJ_mol": {"100 °C": -165.2, "200 °C": -168.3, "300 °C": -171.2, "400 °C": -174.1}, "paths": [{"whole_spin": "triplet", "tries": 208, "path": "The lowest found. A lower one may exist.", "stages": [{"saddle_between": "the reactants' complex and the products' complex, by descents in DFT", "imaginary_mode_cm-1": "923i", "enthalpy_over_the_free_reactants_at_298_K_kJ_mol": {"ωB97M-V": -116.5, "PW6B95-D3(BJ)": -124.5, "PBE0-D3(BJ)": -125.5, "r²SCAN-D4": -167.2, "range": "50.7 kJ/mol, 38% of their mean size", "signs": "agree"}, "of_which_zero_point_kJ_mol": -2.8, "entropy_at_298_K_J_mol_K": -103.8, "parting": ["Mo–H 1.68 Å, order 0.70"], "forming": ["O–H 1.58 Å, order 0.18"], "other_bonds_between_the_two": ["Mo–O 1.92 Å, order 1.14"], "charge_on_the_first_reactants_atoms_e": 0.35, "spin_on_them": 1.18, "structure_Å": "Mo 0.00 0.00 0.00; C -2.31 0.56 -0.37; H -3.07 0.07 0.23; C -1.69 0.01 -1.52; H -1.82 -1.00 -1.90; C -0.77 0.99 -2.00; H -0.15 0.89 -2.90; C -1.05 2.24 -1.31; H -0.53 3.18 -1.49; C -1.96 1.97 -0.31; H -2.32 2.68 0.45; C 1.67 1.76 0.20; H 1.79 2.53 -0.56; C 0.86 1.85 1.35; H 0.24 2.69 1.64; C 0.97 0.60 2.05; H 0.50 0.36 3.00; C 1.89 -0.22 1.35; H 2.16 -1.24 1.61; C 2.29 0.47 0.18; H 2.99 0.11 -0.57; H -0.96 -0.60 1.24; H 0.76 -0.93 -1.17; O -0.45 -1.82 0.38"}], "lowest_complexes_found": [{"what": "the products' complex", "enthalpy_over_the_free_reactants_at_298_K_kJ_mol": {"ωB97M-V": -358.2, "PW6B95-D3(BJ)": -348.4, "PBE0-D3(BJ)": -347.4, "r²SCAN-D4": -375.4, "range": "28.0 kJ/mol, 8% of their mean size", "signs": "agree"}, "entropy_at_298_K_J_mol_K": -88.9, "parting": ["Mo–H 2.53 Å, order 0.05"], "forming": ["O–H 0.96 Å, order 0.95"], "other_bonds_between_the_two": ["Mo–O 1.97 Å, order 1.01"], "charge_on_the_first_reactants_atoms_e": 0.41, "spin_on_them": 1.86}, {"what": "the reactants' complex", "enthalpy_over_the_free_reactants_at_298_K_kJ_mol": {"ωB97M-V": -116.8, "PW6B95-D3(BJ)": -125.3, "PBE0-D3(BJ)": -125.6, "r²SCAN-D4": -167.6, "range": "50.8 kJ/mol, 38% of their mean size", "signs": "agree"}, "entropy_at_298_K_J_mol_K": -100.6, "parting": ["Mo–H 1.68 Å, order 0.79"], "forming": ["O–H 1.93 Å, order 0.07"], "other_bonds_between_the_two": ["Mo–O 1.91 Å, order 1.17"], "charge_on_the_first_reactants_atoms_e": 0.34, "spin_on_them": 1.07}]}], "rates": {"°C": [100, 200, 300, 400], "log10_rate_constant_cm3_per_molecule_and_s": {"ωB97M-V": [-9.2, -9.2, -9.2, -9.1], "PW6B95-D3(BJ)": [-9.2, -9.2, -9.2, -9.1], "PBE0-D3(BJ)": [-9.2, -9.2, -9.2, -9.1], "r²SCAN-D4": [-9.2, -9.2, -9.2, -9.1], "range": [0.0, 0.0, 0.0, 0.0]}, "ωB97M-V_log10_chance_per_collision": [0.0, 0.0, 0.0, 0.0], "ωB97M-V_limited_at_300_°C_by": "the reactants' meeting, so this is only a ceiling, and the need to line up can make the real rate far lower", "ωB97M-V_tunnelling_factor_at_the_highest_saddle": [1.0, 1.0, 1.0, 1.0]}, "doubts": ["Some of these results are doubtful; see the notes after them."], "notes_on_the_results": {"doubts": ["Its highest saddle lies below the free reactants in electronic energy, where transition-state theory overstates the rate. No barrier was sought on the way into the complex before it.", "At 100 °C and 1 bar a complex's free energy in ωB97M-V is 159 kJ/mol under both the free reactants' and the products'. So once collisions have cooled it the pair can be held there, and the products may come far more slowly than this rate, which counts only free reactants."]}, "run_times": ["search over shapes, conformers and spins, with the learned potential OrbMol-v2, 3 runs (2 to 23 atoms): 9 to 190 s each on 4 vCPUs (AMD EPYC, Intel Xeon).", "ωB97X-D3(BJ) relaxations and vibrations, and single points in four functionals, in PySCF, 2 runs (22 to 23 atoms): 2,501 to 4,331 s each on 8 vCPUs (AMD EPYC).", "ωB97X-D3(BJ) relaxations and vibrations, and single points in four functionals, in PySCF, 2 runs (1 to 2 atoms): 5 to 7 s each on 4 vCPUs (AMD EPYC).", "search for a reaction's path, with the learned potential OrbMol-v2, 2 runs (24 atoms): 979 to 1,146 s each on 16 vCPUs (AMD EPYC).", "ωB97X-D3(BJ) saddle search and vibrations, and single points in four functionals, in PySCF (24 atoms): 9,151 s on 8 vCPUs (AMD EPYC).", "ωB97X-D3(BJ) relaxation of a complex, its vibrations, and single points in four functionals, in PySCF, 2 runs (24 atoms): 6,363 to 6,552 s each on 8 vCPUs (AMD EPYC)."]}